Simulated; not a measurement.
{"material": "P6₃/mmc MnAs(10-10) on I4₁/amd BaCu₂O₂(001)", "family": "metals on semiconductors and insulators", "design": {"substrate": "BaCu2O2", "film": "MnAs", "fit": 1}, "method": "One abrupt interface between two stoichiometric slabs in vacuum, at 0 K, with the film strained to the substrate. Indices are on the axes of each space group's standard setting. Each crystal was relaxed beforehand in r²SCAN+rVV10 in VASP. The learned potential PET-MAD ranked its faces and endings, and with D3 chose the arrangement, and but for magnetic metals and some other magnets set the film's thinning and inner displacements and each slab's far face, which DFT holds as they are. r²SCAN+rVV10 in our DFT code (PAW, 480 eV, dipole correction) relaxed up to 6 Å on each side of the interface, and the same atoms of each slab alone, for up to three pairs of endings. The values are those of the pair with the highest work of separation less the cost of its two cuts, which is the potential's less what the bare slabs gain in DFT. Band edges are those of the unstrained bulk crystals in HSE06, plus any spin–orbit shift from r²SCAN in VASP, lined up by the atoms' potentials in each slab's middle, and followed to the interface along any field there.", "check_against_measurements": {"summary": "The barriers were compared with published measurements on 249 pairs, whatever face was measured and with a pair's two barriers related by its measured gap, and were 0.45 eV off for electrons and 0.53 for holes (root mean square), with the largest misses on wide gaps. Their differences between two substrates under one metal beat predicting none, though for electrons only narrowly without the gaps of over 5 eV, but those between two metals on one substrate didn't: they were 0.44 eV off against 0.38, though 70% of those measured at 0.2 eV or more had the right sign. The works were compared with those of 62 pairs, mostly from liquid drops on ceramics or glass and then raised by 28% (the median by which the solid metals' calculated surface energies exceed their liquids' measured surface tensions), and were 0.76 J/m² too high on average, most of all on nitrides, SiC and diamond, and their differences were worse than predicting none (1.04 against 0.54 J/m²). The dipole is unchecked. Where two metals' barriers were calculated to differ by 0.65 eV or more, the measured difference was typically a third of that, so a ranking of metals is the calculation's, and may not hold in real contacts. The 25 electron barriers that were calculated at 0.6 eV or less, with 1.5 eV or more for holes, were 0.5 eV too low on average. About a fifth of the library was added after this comparison: most of its magnets, ordered alloys and semimetals, every crystal of over 24 atoms, and those with Pr, Nd or a noble gas. Eleven electron barriers with those metals, seven of them Cr's, were then 0.77 eV off, or 0.43 without Cr on BN, which was 2.2 eV too low. Three more were stopped unfinished.", "properties": {"electron barrier": {"bar": "missed, with an error in a change of substrate of 0.63 eV, against a bar of 0.40 and 1.31 for predicting no change", "least_change_taken_as_resolved": "0.65 eV"}, "hole barrier": {"bar": "missed, with an error in a change of substrate of 0.80 eV, against a bar of 0.40 and 1.71 for predicting no change", "least_change_taken_as_resolved": "0.8 eV"}}, "failed": {"a barrier's change between two metals on one substrate": "an error of 0.44 eV, against a bar of 0.40 and 0.38 for predicting no change", "work of separation": "an error in a change of 1.04 J/m², against a bar of 0.45 and 0.54 for predicting no change"}}, "known_limit": "Against measurements of liquid metals on crystals with a gap, this method's works of separation did worse than predicting no change. They are those of ideal, clean faces, and can be many times the measured ones, above all on diamond, SiC and nitrides. Our DFT code often warns that a k-mesh, which is shifted off Γ, lacks the crystal's symmetry. For 107 bulk crystals with that warning, the HSE06 gaps were within 0.1 eV of VASP's. Its effect on the slabs is untested.", "warnings": ["r²SCAN often makes a magnetic metal's moments too large, as it may MnAs's.", "Nothing tests how far the two crystals would react in time, or whether this interface could be grown. Other faces, endings or oxygen contents can give very different values."], "caution": "Some of these results are doubtful; see the notes after them.", "substrate": {"formula": "BaCu2O2", "space_group": "I4_1/amd", "lattice_lengths_A": [5.693, 5.693, 10.027], "face": "(001)", "cells_in_the_ending": 1, "outer_planes_before_relaxing": "Cu, BaO₂ at 1.3 Å, Cu₂ at 2.5 Å (the cut goes through a plane of Cu₂, and leaves it partly filled, with Cu)", "on_the_relaxed_bare_face": "each element's outermost atom lies at a depth of 0.0 Å for Ba, 0.0 Å for Cu and 0.1 Å for O", "hse06_gap_eV": 2.58, "r2scan_rvv10_gap_without_spin_orbit_coupling_eV": 1.58, "spin_orbit_coupling_included": true, "bare_ionisation_energy_eV": 4.14, "bare_electron_affinity_eV": 1.55}, "film": {"formula": "MnAs", "space_group": "P6_3/mmc", "lattice_lengths_A": [3.736, 3.736, 5.686], "face": "(10-10)", "cells_in_the_ending": 1, "outer_planes_before_relaxing": "As, Mn₂ at 1.1 Å, As at 2.2 Å", "on_the_relaxed_bare_face": "each element's outermost atom lies at a depth of 0.0 Å for As and 1.1 Å for Mn", "note": "The lattice lengths are the unstrained crystal's, and the bare levels the strained film's.", "bare_work_function_eV": 4.9}, "fit": "3 cells of MnAs(10-10) on 2 of BaCu₂O₂(001), with [0001] along [100], in 64.8 Å² and 128 atoms; the film is strained by +1.6% and +0.1% in the plane and −0.9% along its normal", "values": {"electron_barrier_eV": 1.44, "hole_barrier_eV": 1.15, "work_of_separation_J_per_m2": 0.99, "shortest_distance_across_A": 1.88, "interface_dipole_eV": 1.91}, "standard_errors": {}, "definitions": {"electron_barrier_eV": "The substrate's conduction edge less the Fermi level.", "hole_barrier_eV": "The Fermi level less the substrate's valence edge.", "work_of_separation_J_per_m2": "The energy to part the interface into two relaxed slabs, with the film still strained.", "shortest_distance_across_A": "The shortest distance between an atom of the substrate and one of the film.", "interface_dipole_eV": "How far joining raises the film's levels against the substrate's, from where a common vacuum level puts them."}, "search": ["the learned potential PET-MAD, with D3's dispersion, relaxed 32 placings, and has a work of separation of 1.23 J/m² for this one", "BaCu₂O₂ ends, before relaxing and in one cell of its face, in Cu, BaO₂ at 1.3 Å, Cu₂ at 2.5 Å (the cut goes through a plane of Cu₂, and leaves it partly filled, with Cu)", "MnAs ends, before relaxing and in one cell of its face, in As, Mn₂ at 1.1 Å, As at 2.2 Å", "the potential has no spin, and was given V in place of Mn", "in the search, magnetic MnAs kept its bulk's structure throughout"], "other_endings": [], "bonding": "shortest distance across 1.88 Å (As–O, the film's atom first); contacts within 1.17 times their covalent radii and 0.7 Å of both atoms' shortest: As–O 1.5 per nm² at 1.88 Å, As–Cu 3.1 per nm² at 2.27–2.30 Å, Mn–Cu 3.1 per nm² at 2.72–2.97 Å, Mn–Ba 3.1 per nm² at 3.51–3.84 Å", "magnetism": ["bulk MnAs is ferromagnetic, with 3.8 µB on Mn and 3.6 µB for each formula unit, which came lowest from 6 collinear starts in VASP's r²SCAN before it was relaxed, by 61 meV for each magnetic atom; longer and non-collinear orders weren't tried, and the real crystal's may differ", "in our DFT code's spheres, which differ from VASP's, its magnetic atoms nearest the interface have 3.7 to 3.8 µB on Mn, against 3.8 µB on Mn at the bare face; inside the slab they have 3.7 µB on Mn", "with spins started as in the bulk, the joined cell has 90.0 µB, and its parts 89.5"], "moments_of_the_structures_atoms_bohr_magnetons": [-0.0, -0.0, 0.0, -0.0, 0.0, -0.0, 0.0, -0.0, -0.0, -0.0, -0.0, -0.0, -0.0, -0.0, -0.0, -0.0, -0.0, -0.0, -0.0, -0.0, -0.0, -0.0, -0.0, -0.0, -0.0, -0.0, 0.0, -0.0, 0.0, -0.0, 0.0, 0.0, 0.0, 0.0, -0.0, 0.0, 0.02, 0.0, 0.02, 0.01, -0.0, -0.0, 0.0, -0.0, -0.0, -0.0, 0.0, -0.0, -0.0, -0.0, -0.0, -0.0, -0.0, -0.0, -0.0, -0.0, -0.0, -0.0, -0.0, -0.0, -0.0, -0.0, -0.0, -0.0, -0.0, -0.0, -0.0, -0.0, 0.0, 0.0, -0.0, 0.0, -0.0, 0.0, -0.01, -0.01, 0.01, 0.0, -0.03, 0.05, -0.26, 3.89, 3.89, -0.17, -0.18, 3.7, 3.7, -0.17, -0.17, 3.67, 3.65, -0.14, -0.16, 3.85, 3.76, -0.09, -0.26, 3.89, 3.89, -0.16, -0.18, 3.7, 3.7, -0.17, -0.17, 3.68, 3.66, -0.15, -0.16, 3.7, 3.85, -0.1, -0.26, 3.89, 3.89, -0.16, -0.18, 3.7, 3.7, -0.18, -0.17, 3.75, 3.72, -0.15, -0.13, 3.78, 3.76, -0.03], "structure": {"cell_A": [[5.693, 0.0, 0.0], [0.0, 11.385, 0.0], [0.0, 0.0, 44.8]], "symbols": "Cu O Ba O Cu Cu O Ba O Cu Cu O Ba O Cu Cu O Ba O Cu Cu O Ba O Cu Cu O Ba O Cu Cu O Ba O Cu Cu O Ba O Cu Cu O Ba O Cu Cu O Ba O Cu Cu O Ba O Cu Cu O Ba O Cu Cu O Ba O Cu Cu O Ba O Cu Cu O Ba O Cu Cu O Ba O Cu As Mn Mn As As Mn Mn As As Mn Mn As As Mn Mn As As Mn Mn As As Mn Mn As As Mn Mn As As Mn Mn As As Mn Mn As As Mn Mn As As Mn Mn As As Mn Mn As", "substrate_atoms": 80, "positions_from_the_learned_potential_A": [[5.68, 1.82, 6.64], [5.66, 0.02, 6.61], [2.85, 11.32, 6.57], [2.84, 2.89, 6.99], [4.2, 2.9, 8.19], [1.48, 2.89, 8.18], [5.69, 2.95, 9.25], [5.69, 0.01, 9.21], [2.84, 5.7, 9.29], [2.84, 4.25, 10.44], [2.85, 1.44, 10.45], [2.85, 2.85, 11.65], [0.0, 2.85, 11.75], [5.69, 5.69, 11.86], [1.42, 0.0, 13.01], [4.27, 0.0, 13.01], [2.85, 0.0, 14.16], [2.85, 2.85, 14.26], [5.69, 2.85, 14.36], [0.0, 1.42, 15.51], [0.0, 4.27, 15.51], [0.0, 0.0, 16.66], [2.85, 0.0, 16.77], [2.85, 2.85, 16.87], [4.27, 2.85, 18.02], [1.42, 2.85, 18.02], [0.0, 2.85, 19.17], [0.0, 0.0, 19.27], [2.85, 5.69, 19.38], [2.91, 4.28, 20.56], [2.93, 1.4, 20.58], [2.98, 2.85, 21.71], [0.15, 2.8, 21.83], [0.06, 5.66, 21.77], [1.61, 0.03, 22.89], [4.31, 0.08, 22.8], [2.98, 0.29, 24.07], [3.14, 2.88, 24.5], [0.31, 3.13, 24.51], [0.27, 5.06, 24.87], [5.68, 7.51, 6.64], [5.66, 5.71, 6.61], [2.85, 5.62, 6.57], [2.84, 8.58, 6.99], [4.2, 8.59, 8.19], [1.48, 8.59, 8.18], [5.69, 8.65, 9.25], [5.69, 5.7, 9.21], [2.84, 0.01, 9.29], [2.84, 9.94, 10.44], [2.85, 7.14, 10.45], [2.85, 8.54, 11.65], [0.0, 8.54, 11.75], [5.69, 11.39, 11.86], [1.42, 5.69, 13.01], [4.27, 5.69, 13.01], [2.85, 5.69, 14.16], [2.85, 8.54, 14.26], [5.69, 8.54, 14.36], [0.0, 7.12, 15.51], [0.0, 9.96, 15.51], [0.0, 5.69, 16.66], [2.85, 5.69, 16.77], [2.85, 8.54, 16.87], [4.27, 8.54, 18.02], [1.42, 8.54, 18.02], [0.0, 8.54, 19.17], [0.0, 5.69, 19.27], [2.85, 11.39, 19.38], [2.78, 9.97, 20.53], [2.77, 7.12, 20.51], [2.66, 8.53, 21.65], [5.52, 8.58, 21.87], [0.15, 0.0, 21.8], [1.57, 5.62, 22.78], [4.34, 5.63, 22.9], [2.91, 5.61, 24.0], [2.52, 8.28, 24.26], [4.73, 9.18, 24.13], [4.26, 10.75, 25.26], [3.27, 4.78, 38.23], [1.85, 6.68, 37.16], [4.69, 6.68, 37.16], [0.42, 8.58, 36.09], [3.27, 6.68, 35.02], [1.85, 4.78, 33.95], [4.69, 4.78, 33.95], [0.42, 6.68, 32.89], [3.27, 4.78, 31.82], [1.85, 6.68, 30.75], [4.69, 6.68, 30.75], [0.42, 8.58, 29.68], [3.27, 6.68, 28.61], [1.85, 4.78, 27.54], [4.69, 4.78, 27.54], [0.42, 6.68, 26.48], [3.27, 8.58, 38.23], [1.85, 10.47, 37.16], [4.69, 10.47, 37.16], [0.42, 0.99, 36.09], [3.27, 10.47, 35.02], [1.85, 8.58, 33.95], [4.69, 8.58, 33.95], [0.42, 10.47, 32.89], [3.27, 8.58, 31.82], [1.85, 10.47, 30.75], [4.69, 10.47, 30.75], [0.42, 0.99, 29.68], [3.27, 10.47, 28.61], [1.85, 8.58, 27.54], [4.69, 8.58, 27.54], [0.42, 10.47, 26.48], [3.27, 0.99, 38.23], [1.85, 2.88, 37.16], [4.69, 2.88, 37.16], [0.42, 4.78, 36.09], [3.27, 2.88, 35.02], [1.85, 0.99, 33.95], [4.69, 0.99, 33.95], [0.42, 2.88, 32.89], [3.27, 0.99, 31.82], [1.85, 2.88, 30.75], [4.69, 2.88, 30.75], [0.42, 4.78, 29.68], [3.27, 2.88, 28.61], [1.85, 0.99, 27.54], [4.69, 0.99, 27.54], [0.42, 2.88, 26.48]], "relaxed_positions_A": [[5.68, 1.82, 6.64], [5.66, 0.02, 6.61], [2.85, 11.32, 6.57], [2.84, 2.89, 6.99], [4.2, 2.9, 8.19], [1.48, 2.89, 8.18], [5.69, 2.95, 9.25], [5.69, 0.01, 9.21], [2.84, 5.7, 9.29], [2.84, 4.25, 10.44], [2.85, 1.44, 10.45], [2.85, 2.85, 11.65], [0.0, 2.85, 11.75], [5.69, 5.69, 11.86], [1.42, 0.0, 13.01], [4.27, 0.0, 13.01], [2.85, 0.0, 14.16], [2.85, 2.85, 14.26], [5.69, 2.85, 14.36], [0.0, 1.42, 15.51], [0.0, 4.27, 15.51], [0.0, 0.0, 16.66], [2.85, 0.0, 16.77], [2.85, 2.85, 16.87], [4.27, 2.85, 18.02], [1.42, 2.85, 18.02], [0.0, 2.85, 19.17], [0.0, 0.0, 19.27], [2.85, 5.69, 19.38], [2.9, 4.29, 20.56], [2.92, 1.4, 20.58], [2.96, 2.86, 21.72], [0.14, 2.8, 21.79], [0.07, 5.67, 21.79], [1.65, 0.03, 22.91], [4.35, 0.08, 22.78], [3.04, 0.26, 24.07], [3.09, 2.85, 24.45], [0.26, 3.11, 24.54], [0.23, 5.09, 24.83], [5.68, 7.51, 6.64], [5.66, 5.71, 6.61], [2.85, 5.62, 6.57], [2.84, 8.58, 6.99], [4.2, 8.59, 8.19], [1.48, 8.59, 8.18], [5.69, 8.65, 9.25], [5.69, 5.7, 9.21], [2.84, 0.01, 9.29], [2.84, 9.94, 10.44], [2.85, 7.14, 10.45], [2.85, 8.54, 11.65], [0.0, 8.54, 11.75], [5.69, 11.39, 11.86], [1.42, 5.69, 13.01], [4.27, 5.69, 13.01], [2.85, 5.69, 14.16], [2.85, 8.54, 14.26], [5.69, 8.54, 14.36], [0.0, 7.12, 15.51], [0.0, 9.96, 15.51], [0.0, 5.69, 16.66], [2.85, 5.69, 16.77], [2.85, 8.54, 16.87], [4.27, 8.54, 18.02], [1.42, 8.54, 18.02], [0.0, 8.54, 19.17], [0.0, 5.69, 19.27], [2.85, 11.39, 19.38], [2.79, 9.97, 20.54], [2.77, 7.11, 20.52], [2.69, 8.53, 21.67], [5.54, 8.58, 21.83], [0.2, 0.02, 21.8], [1.57, 5.6, 22.79], [4.34, 5.62, 22.91], [2.92, 5.55, 24.01], [2.57, 8.28, 24.26], [4.8, 9.17, 24.13], [4.45, 10.78, 25.17], [3.2, 4.81, 38.15], [1.78, 6.71, 37.08], [4.62, 6.71, 37.08], [0.35, 8.61, 36.01], [3.2, 6.71, 34.94], [1.78, 4.81, 33.87], [4.62, 4.81, 33.87], [0.35, 6.71, 32.81], [3.2, 4.81, 31.74], [1.79, 6.71, 30.67], [4.61, 6.7, 30.68], [0.32, 8.61, 29.72], [3.23, 6.73, 28.47], [1.74, 4.9, 27.51], [4.68, 4.88, 27.52], [0.3, 6.76, 26.41], [3.2, 8.61, 38.15], [1.78, 10.51, 37.08], [4.62, 10.51, 37.08], [0.35, 1.02, 36.01], [3.2, 10.51, 34.94], [1.78, 8.61, 33.87], [4.62, 8.61, 33.87], [0.35, 10.51, 32.81], [3.2, 8.61, 31.74], [1.78, 10.51, 30.68], [4.61, 10.52, 30.68], [0.33, 1.02, 29.63], [3.19, 10.48, 28.5], [1.71, 8.55, 27.66], [4.67, 8.68, 27.51], [0.61, 10.5, 26.45], [3.2, 1.02, 38.15], [1.78, 2.92, 37.08], [4.62, 2.92, 37.08], [0.35, 4.81, 36.01], [3.2, 2.92, 34.94], [1.78, 1.02, 33.87], [4.62, 1.02, 33.87], [0.35, 2.92, 32.81], [3.2, 1.02, 31.74], [1.79, 2.91, 30.61], [4.62, 2.92, 30.63], [0.37, 4.83, 29.66], [3.25, 2.92, 28.38], [1.81, 1.0, 27.55], [4.71, 0.85, 27.45], [0.32, 2.89, 26.41]], "largest_force_eV_per_A": 0.079}, "notes_on_the_results": {"warnings": ["BaCu₂O₂'s bare levels, and so the dipole, are those of its partly filled plane, and may be far from a real surface's. So may the line-up, where the crystals hardly bond.", "The joined cell has rearranged, moving an atom of Cu in BaCu₂O₂ by 1.5 Å, and another search could end elsewhere.", "Alone, the slab of BaCu₂O₂ has rearranged, moving an atom of Cu by 1.6 Å. Its bare levels are that slab's, and the work is measured against it."]}, "run_times": ["structure search with the learned potential PET-MAD and D3 (128 atoms): 209 s on 16 vCPUs (AMD EPYC).", "r²SCAN+rVV10 potentials and edges of a bulk crystal in our DFT code (10 atoms): 6 s on 16 vCPUs (AMD EPYC).", "HSE06 band edges of a bulk crystal in our DFT code (10 atoms): 7 s on 16 vCPUs (AMD EPYC).", "r²SCAN+rVV10 relaxation of a slab in our DFT code, 3 runs (48 to 128 atoms): 111 to 2,024 s each on 16 vCPUs (Intel Xeon).", "r²SCAN+rVV10 single point of a slab in our DFT code (128 atoms): 697 s on 60 vCPUs (Intel Xeon).", "r²SCAN+rVV10 single point of a slab in our DFT code, 2 runs (48 to 80 atoms): 203 to 283 s each on 16 vCPUs (AMD EPYC, Intel Xeon)."]}